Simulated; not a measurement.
{"formula": "La(BH4)3", "space_group": "Fm-3c", "property": "orbital make-up of the electronic states", "method": {"name": "r²SCAN, with Löwdin's projections of the states", "program": "our DFT code", "known_error": "In our tests on 61 crystals, our DFT code and VASP agreed within 0.05 eV on a centre and 1 point on a share nine times in ten, but another choice of orbitals often changes a share by 10 to 60% of itself, and typically moves a centre by 0.1 eV, or by 0.3 for an early metal's d and 0.7 for a metal's p."}, "notes": ["Our DFT code projects the states on free atoms' orbitals, made orthogonal by Löwdin's method, and our own script averages over energy, so counts and shares are approximate.", "A shell's centre is the mean energy of the middle 80% of its filled states, over all its element's atoms, and its marks are the means around their 10% and 90% points. Its count includes its share of the bonds, so a formally empty shell has one too.", "Energies are from the valence-band top, and states are counted down to −12 eV, or −17 for La 5d and B 2p. A shell may have gaps between its marks, so its centre is a mean and needn't be a level. Weight in a distant band can pull a mark far out, and the centre too.", "The shares of the highest filled and the lowest empty state are means over any states that are degenerate with them. Those within 0.3 eV can differ, since a flatter band nearby can outweigh that state.", "The rest of the states lies in shells that aren't named, such as most elements' outer s, or in no orbital, as between the atoms. Most metals' empty p shells aren't projected on, so their neighbours' counts and shares take in part of that weight.", "The d shell of La is wide enough to take in part of the neighbours' states, so its weight in the filled states can be too high.", "The f shell of La is empty in the free atom, so its count is mixed in from other states, and its weight in the filled states depends much on the projection.", "r²SCAN puts the empty f levels of La too low, so their share of the lowest empty states can be too high.", "The remaining notes are on the crystal's structure and ground state.", "The gap in r²SCAN is typically 20 to 30% too narrow, by our tests."], "values": {"filled_shells": {"La 5d": {"electrons_per_atom": 1.4, "centre_eV": -1.85, "lower_mark_eV": -6.0, "upper_mark_eV": -0.5}, "La 4f": {"electrons_per_atom": 0.2, "centre_eV": -0.52, "lower_mark_eV": -2.5, "upper_mark_eV": -0.2}, "B 2p": {"electrons_per_atom": 2.7, "centre_eV": -0.88, "lower_mark_eV": -1.6, "upper_mark_eV": -0.3}, "H 1s": {"electrons_per_atom": 0.9, "centre_eV": -1.93, "lower_mark_eV": -6.1, "upper_mark_eV": -0.3}}, "shares_within_0.3_eV_of_the_valence_band_top_percent": {"H 1s": 49, "B 2p": 43, "La 5d": 3, "La 4f": 2, "the rest": 2}, "shares_within_0.3_eV_of_the_conduction_band_bottom_percent": {"La 4f": 89, "La 5d": 6, "B 2p": 3, "H 1s": 1, "the rest": 1}, "shares_of_the_highest_filled_state_percent": {"H 1s": 49, "B 2p": 45, "La 4f": 4, "the rest": 3}, "shares_of_the_lowest_empty_state_percent": {"La 4f": 47, "La 5d": 39, "B 2p": 12, "H 1s": 1, "the rest": 1}}, "structure": {"cell": {"a": 11.666}, "sites": [["La", "8b", 0, 0, 0], ["B", "24c", 0.25, 0, 0], ["H", "96i", 0, 0.0873, 0.1917]], "relaxed_in": "r²SCAN", "starting_structure": "a guess, made by putting other elements into another crystal's structure, and relaxing or resizing it with learned potentials"}, "ground_state": {"method": "r²SCAN", "program": "our DFT code", "energy_above_hull_meV_per_atom": 0, "magnetic_order": "none"}, "run_times": {"this_property": ["Our DFT code, r²SCAN single point with density of states (32 atoms, 4×4×4 k-mesh, 9×9×9 k-mesh for the density of states): 12 s on 16 vCPUs (Intel Xeon)."]}}